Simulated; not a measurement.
{"property": "nucleation of a metal on a surface: a small cluster, flat against heaped", "metal": "Zn", "atoms": 3, "substrate": "Si(111), with one CH₃ on each top Si atom", "series": ["Zn clusters on Si(111), with one CH₃ on each top Si atom, by the number of atoms", "Clusters of 3 atoms on Si(111), with one CH₃ on each top Si atom, by the metal", "Clusters of 3 Zn atoms, by the substrate"], "slab": "The slab was cut from the bulk crystal, with 3 bilayers and an H-capped back. The lowest bilayer and its H are held. Its cell has 99 atoms. A cluster on top may be only metastable, and bindings can't be compared between metals here.", "method": "Plane-wave PAW DFT, with a dipole correction, a 2×2 k-mesh and 0.03 eV of Gaussian smearing, from which the energies are extrapolated to none. r²SCAN+rVV10 (cutoff 510 eV) chose the structures. PBEsol (510 eV) and rev-vdW-DF2 (510 eV) relaxed those again wherever they give a value, with no wider search. All are on r²SCAN+rVV10's lattice. In the DFT code each final energy had a search for lower electronic states with collinear spins, which doesn't try every magnetic order. There is no spin–orbit, zero-point or thermal term, and no vibrations were calculated. The free atom is in each method's lowest state, which needn't be the real atom's.", "search": "The learned potentials PET-MAD-S v1.6.0 and PET-OMat-S v1.0.0 (with D3) and a third one relaxed 390 random, grown and altered starts, and any that split or came within 4.3 Å of its periodic image was dropped. r²SCAN+rVV10 at 450 eV on a 1×1 k-mesh shifted off Γ began to relax 10 of their low structures, and went on with 6, of which 3 had the full settings. A potential also chose some of the relaxations' steps, but every structure here ends on DFT's own forces (at most 0.06 eV/Å, or 0.08 in the other relaxed methods).", "definitions": "A cluster is heaped if an atom sits on top of others, or stands over 1.2 Å above one and clearly further from the slab, so an upright one counts. Any other is called flat, and can be tilted, puckered or even three-dimensional. Either may be a saddle. One under which a bond of the slab has parted counts apart, as reacted. Reactions, alloying and defects weren't searched for. But for their difference, the energies are of the lower of flat and heaped, and a positive binding is a gain.", "known_errors": "This method missed our own marks against measurements. In r²SCAN+rVV10, dimers' binding on metals had a median error of 47% (0.09 eV; always guessing the measured median gives 34%), too strong in 6 of 14, with the right sign in 10 of 11 changes over 0.1 eV. Lone atoms' binding, nearly all on metals, had a median error of 26% (0.53 eV; always guessing the measured median gives 15%), too strong in 21 of 26, with the right sign in 48 of 62 changes over 0.1 eV. Whether the flat cluster of six is the lower gave the observed wetting in 50 of 59 pairs, and wrongly said 'wets' in 9 and 'does not wet' in 0, while guessing that metals alone are wetted gets 50. No nitride, silica or passivated face was among these. A search of twice the effort from another seed, on 25 random pairs of this sort, ended over 0.1 eV lower for 8 of 129 structures and as much higher for 1 (by at most 1.2 eV, or 11% of that one's binding against free atoms). It found 6 forms that the first hadn't, and missed 3. With a denser mesh (and a metal one layer thicker) or a wider sheet, the binding per atom of 12 clusters of four against free atoms moved by at most 0.09 eV (2%). Heaped less flat moved by at most 0.11 eV (10% of its mean size), but for one case whose new search missed the lowest heap, by 2.0 eV.", "energies_eV": {"heaped less flat, for the whole cluster (positive if flat is lower)": {"r²SCAN+rVV10": 0.17, "PBEsol": 0.08, "rev-vdW-DF2": 0.11}, "binding per atom, against lone adatoms": {"r²SCAN+rVV10": 0.18, "PBEsol": 0.2, "rev-vdW-DF2": 0.07}, "binding of the last atom, against a lone adatom": {"r²SCAN+rVV10": 0.44, "PBEsol": 0.46, "rev-vdW-DF2": 0.17}, "energy per atom over the bulk metal": {"r²SCAN+rVV10": 1.39, "PBEsol": 1.34, "rev-vdW-DF2": 0.94}, "binding per atom, against free atoms": {"r²SCAN+rVV10": 0.29, "PBEsol": 0.24, "rev-vdW-DF2": 0.16}}, "agreement_on_the_sign": {"heaped less flat, for the whole cluster (positive if flat is lower)": "all 3 methods agree", "binding per atom, against lone adatoms": "all 3 methods agree"}, "structures_in_r²SCAN+rVV10": {"surface_cell_ang": [[11.53, 0.0], [-5.77, 9.99]], "flat": {"shape": "planar", "raised_atoms": 0, "distances_between_neighbours_ang": [2.69, 2.69, 2.7], "each_atom's_nearest_in_the_slab_ang": ["H 2.94, H 3.24, H 3.31", "H 2.99, H 3.15, H 3.22", "H 2.93, H 3.21, H 3.32, H 3.34"], "heights_over_the_clean_slab's_highest_atom_but_H_ang": [3.16, 3.12, 3.1], "largest_move_of_a_slab_atom_but_H_ang": 0.03, "bader_charge_e": 0.04, "atoms'_Hirshfeld_moments_muB": [0.0, 0.0, 0.0], "moment_of_the_cell_muB": 0.0, "highest_filled_and_lowest_empty_level_on_the_mesh_from_the_vacuum_eV": [-4.16, -2.93], "binding_within_the_cluster_lifted_off_and_frozen_eV": 0.47, "binding_of_that_frozen_cluster_to_the_slab_eV": 0.41, "distance_to_its_periodic_image_ang": 8.8, "atoms_from_its_middle_ang": ["Zn -1.36 0.75 0.03", "Zn 0.04 -1.56 0.00", "Zn 1.33 0.81 -0.03"], "nearest_slab_atoms_ang": ["H 0.86 -0.12 -2.77", "H -0.53 0.97 -2.78", "H -0.79 -0.78 -2.77", "H 1.37 -2.36 -2.74", "H 1.16 2.53 -2.73", "H -2.98 -0.09 -2.73", "H 3.26 0.96 -2.74"]}, "heaped": {"shape": "planar", "raised_atoms": 1, "distances_between_neighbours_ang": [2.7, 2.73, 2.73], "each_atom's_nearest_in_the_slab_ang": ["H 5.33", "H 3.03, H 3.26", "H 3.12, H 3.14, H 3.49, H 3.50"], "heights_over_the_clean_slab's_highest_atom_but_H_ang": [5.54, 3.28, 3.28], "largest_move_of_a_slab_atom_but_H_ang": 0.02, "bader_charge_e": 0.04, "atoms'_Hirshfeld_moments_muB": [0.0, 0.0, 0.0], "moment_of_the_cell_muB": 0.0, "highest_filled_and_lowest_empty_level_on_the_mesh_from_the_vacuum_eV": [-4.11, -2.87], "binding_within_the_cluster_lifted_off_and_frozen_eV": 0.47, "binding_of_that_frozen_cluster_to_the_slab_eV": 0.24, "distance_to_its_periodic_image_ang": 8.8, "atoms_from_its_middle_ang": ["Zn 0.41 0.25 1.51", "Zn 0.48 -1.28 -0.75", "Zn -0.90 1.04 -0.75"], "nearest_slab_atoms_ang": ["H 1.31 -1.12 -3.66", "H -1.10 -0.08 -3.66", "H -0.61 2.20 -3.66", "H -0.91 -1.83 -3.65", "H 1.01 1.48 -3.65", "H -2.82 1.49 -3.64"]}}, "lone_adatom": {"binding_against_the_free_atom_eV": {"r²SCAN+rVV10": 0.11, "PBEsol": 0.04, "rev-vdW-DF2": 0.09}, "in_r²SCAN+rVV10": {"each_atom's_nearest_in_the_slab_ang": ["H 3.17, H 3.19, H 3.22, H 3.60, H 3.64"], "heights_over_the_clean_slab's_highest_atom_but_H_ang": [3.18], "largest_move_of_a_slab_atom_but_H_ang": 0.01, "bader_charge_e": 0.02, "atoms'_Hirshfeld_moments_muB": [0.0], "moment_of_the_cell_muB": 0.0, "highest_filled_and_lowest_empty_level_on_the_mesh_from_the_vacuum_eV": [-4.04, -2.81]}}, "free_atom's_unpaired_electrons": {"r²SCAN+rVV10": 0.0, "PBEsol": 0.0, "rev-vdW-DF2": 0.0, "HSE06+D3(BJ)": 0.0}, "bulk_metal_cohesive_energy_eV": {"r²SCAN+rVV10": 1.69, "PBEsol": 1.58, "rev-vdW-DF2": 1.1}, "clean_slab_in_r²SCAN+rVV10": {"band_edges_from_the_vacuum_on_a_3x3_mesh_through_Gamma_eV": [-3.96, -2.72]}, "other_runs": "Those of the lone adatom, the clean slab and the other references are in this pair's record of two atoms, and each smaller cluster's in its own.", "run_times": ["relaxations with a learned potential, and not DFT, 3 runs (102 atoms): 1 to 11 s each on one shared H100.", "search for a cluster's structures on the learned potential PET-MAD-S v1.6.0 (102 atoms): 313 s on 8 vCPUs (Intel Xeon).", "search for a cluster's structures on the learned potential PET-OMat-S v1.0.0 (102 atoms): 675 s on 8 vCPUs (Intel Xeon).", "r²SCAN+rVV10 points of a first look at a cluster, in the DFT code, 2 runs (102 atoms): 10 to 12 s each on one H100.", "r²SCAN+rVV10 points of a first look at a cluster (first steps chosen on PET-MAD-S v1.6.0, corrected to them), in the DFT code, 3 runs (102 atoms): 18 to 21 s each on one H100.", "r²SCAN+rVV10 points of a first look at a cluster (first steps chosen on PET-OMat-S v1.0.0, corrected to them), in the DFT code, 5 runs (102 atoms): 17 to 39 s each on one H100.", "r²SCAN+rVV10 points that relax a cluster (first steps chosen on PET-MAD-S v1.6.0, corrected to them), in the DFT code (102 atoms): 19 s on one H100.", "r²SCAN+rVV10 points that relax a cluster (first steps chosen on PET-OMat-S v1.0.0, corrected to them), in the DFT code, 4 runs (102 atoms): 15 to 20 s each on one H100.", "r²SCAN+rVV10 points that relax a cluster, in the DFT code (102 atoms): 17 s on one H100.", "r²SCAN+rVV10 points that relax a cluster, with the search for lower states (first steps chosen on PET-OMat-S v1.0.0, corrected to them), in the DFT code, 2 runs (102 atoms): 23 to 24 s each on one H100.", "r²SCAN+rVV10 points that relax a cluster, with the search for lower states, in the DFT code (102 atoms): 17 s on one H100.", "PBEsol points that relax a cluster, with the search for lower states (first steps chosen on PET-OMat-S v1.0.0, corrected to them), in the DFT code (102 atoms): 23 s on one H100.", "rev-vdW-DF2 points that relax a cluster, with the search for lower states (first steps chosen on PET-OMat-S v1.0.0, corrected to them), in the DFT code (102 atoms): 35 s on one H100.", "r²SCAN+rVV10 single points of a cluster lifted off its slab, with the search for lower states, in the DFT code, 2 runs (3 atoms): 9 to 11 s each on one H100.", "PBEsol points that relax a cluster, with the search for lower states, in the DFT code (102 atoms): 14 s on one H100.", "rev-vdW-DF2 points that relax a cluster, with the search for lower states, in the DFT code (102 atoms): 17 s on one H100."]}